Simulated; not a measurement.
{"subject": "Segregation of H to the Σ3 (111)[1-10] symmetric tilt boundary of Ta (bcc)", "series": ["Guests at the Σ3 (111)[1-10] symmetric tilt boundary of Ta (bcc), in which the guest changes", "H at the grain boundaries of Ta (bcc), in which the boundary changes", "H at the Σ3 (111)[1-10] symmetric tilt boundary of bcc metals, in which the host changes"], "method": "Plane-wave PAW r²SCAN, at a cutoff of 510 eV, with no spin–orbit coupling, zero-point energy or entropy. The periodic cell has 118 sites and one guest for every 0.76 nm² of the boundary, 9.3 Å from its images. Its size is fixed, and its second boundary, whose atoms are held, is 14.3 Å away. The learned potential PET-MAD proposed forms at the boundary from 65 starts. r²SCAN relaxed 8 of those forms, mostly the likeliest to be lowest. The perfect crystal, in a cell of 128 sites, was searched likewise. The starts had the guest both on sites and in holes, and an atom that it replaces goes to the perfect crystal. A guest beside a vacancy wasn't tried, and a large one may lie lower there. Relaxations ran to 0.015 eV/Å, looser than the program's default, on 6 k-points with a Gaussian smearing of 0.25 eV. Each energy is a single point on 30 k-points, at a smearing of 0.15 eV, with a search for lower electronic states, extrapolated to no smearing. In those the program solves a few k-points and interpolates to the rest, which isn't its default, and the search's trials take a coarser mesh. The other cells' meshes are about as dense. The other methods are such single points on r²SCAN's lowest structures, scaled to their own volume of Ta: PBEsol (480 eV, lengths × 0.9924) and RPBE (480 eV, lengths × 1.0104). Neighbours are an element's atoms up to 1.25 times as far as its nearest. A Bader charge is left out where the program warned that the basins are ill-defined. A segregation energy is a form's energy less that of the guest's lowest form in the perfect crystal, so a negative one means that the boundary binds it. Whether the guest would dissolve or precipitate isn't tested.", "known_errors": "In our tests on 14 cases in metals, twice the area moved the lowest segregation energy by 0.04 eV on average (6% of the mean size, and at most 0.20 eV), and the change in the work of separation by 0.05 eV on average (5% of the mean size, and at most 0.39 eV). Harder searches on other potentials found a form over 0.05 eV lower, in the bulk or at the boundary, in none of 40 random cases, and on the faces in 1 of 40.", "lab_check": "This sort missed its lab check, of segregation energies in metals. Differences between guests' enthalpies in one metal were off by 0.43 eV, or 139% of their measured size. The median of three of our higher-energy boundaries stood for a polycrystal. Ours is the lowest site's energy at 0 K, while a measurement is made hot, and averages over many sites.", "clean_boundary": {"method": "r²SCAN", "crystal": "bcc", "sigma": 3, "disorientation_deg": 60.0, "energy_J_m2": 1.348, "excess_volume_A": 0.2, "work_of_separation_J_m2": 4.56, "roomiest_hole_radius_A": 2.12, "roomiest_hole_radius_in_the_bulk_A": 1.85, "repeat_in_coincidence_cells": 4, "found_by": "A search of 24,973 trials on interatomic potentials, ranked by the learned PET-MAD, varied the grains' slide, the boundary's number of atoms and its repeat, at the crystal's composition. r²SCAN relaxed the lowest candidates, and this is the lowest of those that ended soundly, or the simplest that ties with it."}, "in_the_perfect_crystal": [{"form": "interstitial", "r²SCAN": {"nearest_site_of_the_clean_cell_A": 1.85, "guest_to_neighbours_A": {"Ta": [1.91, 1.91, 1.91, 1.91]}, "guest_Voronoi_volume_A3": 10.0, "largest_move_of_the_host_A": 0.07, "guest_Bader_charge_e": -0.73}}], "at_the_boundary": [{"form": "interstitial, 4.4 Å from the plane", "such_places_per_nm2": 15.86, "r²SCAN": {"nearest_site_of_the_clean_cell_A": 1.93, "guest_to_neighbours_A": {"Ta": [1.98, 1.99, 2.02, 2.06]}, "guest_Voronoi_volume_A3": 11.1, "largest_move_of_the_host_A": 0.07, "segregation_energy_eV": -0.06}}, {"form": "interstitial, 1.6 Å from the plane", "such_places_per_nm2": 15.86, "r²SCAN": {"nearest_site_of_the_clean_cell_A": 1.93, "guest_to_neighbours_A": {"Ta": [1.97, 2.0, 2.02, 2.03]}, "guest_Voronoi_volume_A3": 11.3, "largest_move_of_the_host_A": 0.1, "segregation_energy_eV": -0.02}}, {"form": "interstitial, 1.0 Å from the plane", "such_places_per_nm2": 15.86, "r²SCAN": {"nearest_site_of_the_clean_cell_A": 1.88, "guest_to_neighbours_A": {"Ta": [1.96, 1.97, 2.0, 2.01]}, "guest_Voronoi_volume_A3": 11.3, "largest_move_of_the_host_A": 0.12, "segregation_energy_eV": -0.01}}, {"form": "interstitial, 1.6 Å from the plane", "such_places_per_nm2": 15.86, "r²SCAN": {"nearest_site_of_the_clean_cell_A": 1.84, "guest_to_neighbours_A": {"Ta": [1.97, 1.99, 1.99, 2.02]}, "guest_Voronoi_volume_A3": 11.4, "largest_move_of_the_host_A": 0.15, "segregation_energy_eV": 0.02}}, {"form": "interstitial, 0.5 Å from the plane", "such_places_per_nm2": 7.93, "r²SCAN": {"nearest_site_of_the_clean_cell_A": 1.93, "guest_to_neighbours_A": {"Ta": [2.01, 2.06, 2.17, 2.27, 2.27]}, "guest_Voronoi_volume_A3": 11.2, "largest_move_of_the_host_A": 0.12, "segregation_energy_eV": 0.06}}, {"form": "interstitial, on the plane", "such_places_per_nm2": 3.96, "r²SCAN": {"nearest_site_of_the_clean_cell_A": 2.05, "guest_to_neighbours_A": {"Ta": [2.08, 2.08, 2.2, 2.21, 2.3]}, "guest_Voronoi_volume_A3": 11.1, "largest_move_of_the_host_A": 0.09, "segregation_energy_eV": 0.07}}], "lowest_form": {"segregation_energy_eV": {"r²SCAN": -0.06, "PBEsol": -0.11, "RPBE": -0.06}, "agreement": "The methods agree on the sign. In r²SCAN, PBEsol and RPBE the boundary binds the guest. They span 0.05 eV, or 45% of the largest."}, "cohesion": {"method": "The cell is parted at the weakest cut that was found for the clean boundary (others may be as weak) by 13 Å of vacuum, with a dipole correction, and relaxed. The change in the work of separation is the guest's energy on the faces less that in its lowest form at the boundary (Rice and Wang's measure), so a positive one strengthens it and a negative one embrittles it. This is ideal brittle parting, with no plasticity, and it matters only as far as the guest gathers there. r²SCAN relaxed 8 of the potential's forms on the faces.", "lab_check": "This sort passed its lab check, of the sign of a guest's effect on cohesion in metals. Most of those measurements are loose, and the size of the change is unchecked.", "doubts": ["Some of these results are doubtful; see the notes after them."], "with_the_guest_in_its_lowest_form_on_or_just_under_either_face": {"form": "in place of Ta, 1.6 Å beneath the outermost plane of a face, though open to the vacuum", "r²SCAN": {"site_without_the_guest": {"neighbours": "7 Ta at a mean 2.91 Å"}, "guest_off_that_site_A": 1.28, "guest_to_neighbours_A": {"Ta": [1.96, 2.01, 2.15]}, "largest_move_of_the_host_A": 0.24, "guest_Bader_charge_e": -0.63, "change_in_work_function_eV": 0.11, "segregation_energy_eV": -0.49}, "change_in_work_of_separation_eV_per_guest": {"r²SCAN": -0.43, "PBEsol": -0.38, "RPBE": -0.42}, "at_this_coverage": {"r²SCAN": {"J_m2": -0.09, "percent_of_the_clean_work": -2.0}}, "agreement": "The methods agree on the sign. In r²SCAN, PBEsol and RPBE it lowers the work of separation of the boundary. They span 0.05 eV, or 12% of the largest."}, "with_the_guest_left_where_that_cut_finds_it": "That cut misses the guest, which stays 4.8 Å under a face.", "notes_on_the_results": {"doubts": ["In r²SCAN, on the faces, the cell without the guest is magnetic, which may be an artefact."]}}, "structure": {"about": "The lowest form at the boundary, relaxed in r²SCAN, in Å, from the guest outwards. The boundary is normal to z.", "cell": [[9.347, 0.0, 0.0], [4.674, 8.095, 0.0], [0.0, 0.0, 28.55]], "atoms": "H 0.00 0.00 0.00; Ta -1.35 -1.20 -0.81; Ta 1.03 0.19 -1.69; Ta -1.32 1.53 0.12; Ta 1.00 0.17 1.79; Ta 1.02 -2.52 0.12; Ta -1.47 -1.26 2.02; Ta 1.01 2.91 -0.82; Ta -1.33 1.54 -2.73; Ta -1.42 1.56 2.95; Ta 3.31 1.51 0.12; Ta 3.37 -1.18 -0.82; Ta 1.01 2.99 1.96; Ta -3.67 0.21 1.12; Ta 1.01 -2.52 -2.72; Ta -3.66 0.18 -1.76; Ta -1.33 -1.17 -3.66; Ta 1.00 -2.63 2.96; Ta 3.45 -1.24 1.96; Ta -1.30 -3.90 1.12; Ta -1.32 -3.87 -1.76; Ta -3.67 -2.53 0.15; Ta -0.46 -0.67 4.44; Ta 3.36 1.53 -2.72; Ta 1.01 0.18 -4.53; Ta 1.01 2.88 -3.67; Ta 3.43 1.57 2.95; Ta 1.01 1.88 4.42; Ta 3.35 -1.17 -3.66; Ta 2.49 -0.68 4.43; Ta -3.66 -2.52 -2.71; Ta -3.69 -2.54 3.01; Ta -3.67 -0.03 4.42; Ta -3.66 0.16 -4.61; Ta -1.36 1.55 -5.56; Ta -1.50 -3.78 4.42; Ta -1.35 -3.85 -4.61; Ta 1.01 -2.55 -5.56; Ta -1.42 1.57 5.91; Ta 5.68 2.88 -0.91; Ta 1.00 -2.63 5.91; Ta 5.68 2.87 1.84; Ta 3.39 1.55 -5.56; Ta -1.29 -1.15 -6.54; Ta 3.43 1.57 5.90; Ta -3.66 -2.52 -5.58; Ta -1.44 -1.24 6.88; Ta 1.01 0.17 7.11; Ta 1.01 2.84 -6.54; Ta -6.04 -3.89 1.11; Ta 1.01 0.18 -7.26; Ta -6.00 -3.87 -1.77; Ta -3.67 -2.53 5.85; Ta 5.68 2.88 -3.79; Ta 3.32 -1.15 -6.54; Ta 1.01 3.00 6.88; Ta 5.68 2.87 4.44; Ta 3.45 -1.24 6.88; Ta -3.66 0.05 -7.40; Ta -5.85 -3.78 4.44; Ta -1.44 -3.80 -7.40; Ta -5.98 -3.85 -4.62; Ta -3.67 0.21 7.74; Ta -1.24 1.48 -8.38; Ta -1.30 -3.89 7.74; Ta 1.01 -2.41 -8.38; Ta -1.29 1.50 8.73; Ta 3.26 1.48 -8.38; Ta 1.01 -2.48 8.73; Ta 3.31 1.51 8.73; Ta 5.68 2.88 7.03; Ta -3.66 -2.52 -8.43; Ta 5.68 2.88 -7.17; Ta -3.67 -2.52 8.70; Ta -1.35 -1.19 9.67; Ta 1.01 0.18 -9.85; Ta -1.49 -1.26 -9.85; Ta 1.01 2.90 9.67; Ta -5.89 -3.80 -7.40; Ta 3.37 -1.18 9.67; Ta 1.01 3.07 -9.85; Ta 3.51 -1.26 -9.85; Ta 1.01 0.18 10.49; Ta -6.03 -3.89 7.74; Ta -3.66 1.18 -9.85; Ta -2.19 3.73 -9.85; Ta -3.67 0.18 10.61; Ta 4.21 3.73 -9.85; Ta -1.33 -3.87 10.61; Ta -1.24 1.48 -11.33; Ta 1.01 -2.41 -11.33; Ta 5.68 2.88 9.77; Ta -1.33 1.53 11.56; Ta 1.01 -2.52 11.56; Ta 3.26 1.48 -11.33; Ta -3.66 -2.52 -11.28; Ta 3.35 1.53 11.56; Ta -3.66 -2.52 11.56; Ta 1.01 0.18 -12.45; Ta -1.33 -1.17 12.51; Ta -6.00 -3.87 10.62; Ta -3.66 0.06 -12.31; Ta 1.01 2.87 12.51; Ta -1.44 -3.80 -12.31; Ta 3.34 -1.17 12.51; Ta -1.30 -1.15 -13.17; Ta 1.01 0.18 13.36; Ta 1.01 2.84 -13.17; Ta 3.32 -1.15 -13.17; Ta -3.66 0.15 13.46; Ta 5.68 2.88 -12.53; Ta -1.35 -3.86 13.46; Ta 5.68 2.88 12.64; Ta -5.89 -3.80 -12.31; Ta -1.36 1.55 -14.15; Ta 1.01 -2.56 -14.15; Ta 3.38 1.55 -14.15; Ta -3.66 -2.52 -14.13; Ta -5.98 -3.86 13.46"}, "run_times": ["relaxations with the learned potential PET-MAD, which propose the guest's sites, 4 runs (118 to 128 atoms): 80 to 155 s each on 16 vCPUs (AMD EPYC, Intel Xeon).", "r²SCAN relaxation, 3 runs (128 to 129 atoms): 283 to 529 s each on 8 vCPUs (AMD EPYC, Intel Xeon).", "r²SCAN single point, with a search for lower electronic states, in the DFT code, 3 runs (118 to 129 atoms): 1,024 to 2,226 s each on 16 vCPUs (Intel Xeon 6975P-C).", "PBEsol stresses of the perfect crystal, for its lattice, in the DFT code (1 atoms): 38 s on 16 vCPUs (Intel Xeon).", "PBEsol single point, with a search for lower electronic states, in the DFT code, 2 runs (128 to 129 atoms): 500 to 711 s each on 16 vCPUs (AMD EPYC 9755, Intel Xeon).", "RPBE stresses of the perfect crystal, for its lattice, in the DFT code (1 atoms): 9 s on 16 vCPUs (Intel Xeon).", "RPBE single point, with a search for lower electronic states, in the DFT code, 2 runs (128 to 129 atoms): 490 to 591 s each on 16 vCPUs (AMD EPYC 9755).", "r²SCAN relaxation, in which at least one calculation stopped for want of memory, 11 runs: 385 to 1,495 s each on 8 vCPUs (AMD EPYC, AMD EPYC 9755, Intel Xeon, Intel Xeon 6975P-C).", "r²SCAN relaxation, 8 runs (118 to 119 atoms): 262 to 1,262 s each on 16 vCPUs (AMD EPYC, AMD EPYC 9755, Intel Xeon, Intel Xeon 6975P-C).", "r²SCAN relaxation, 14 runs (117 to 119 atoms): 19 to 103 s each on one H100.", "r²SCAN single point, with a search for lower electronic states, in the DFT code, 10 runs (118 to 119 atoms): 73 to 266 s each on one H100.", "PBEsol single point, with a search for lower electronic states, in the DFT code, 5 runs (118 to 119 atoms): 37 to 62 s each on one H100.", "RPBE single point, with a search for lower electronic states, in the DFT code, 5 runs (118 to 119 atoms): 41 to 77 s each on one H100."]}